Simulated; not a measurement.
{"formula": "Ta3AsP6O24", "space_group": "R3", "property": "orbital make-up of the electronic states", "method": {"name": "r²SCAN, with Löwdin's projections of the states", "program": "our DFT code", "known_error": "In our tests on 61 crystals, our DFT code and VASP agreed within 0.05 eV on a centre and 1 point on a share nine times in ten, but another choice of orbitals often changes a share by 10 to 60% of itself, and typically moves a centre by 0.1 eV, or by 0.3 for an early metal's d and 0.7 for a metal's p."}, "notes": ["Our DFT code projects the states on free atoms' orbitals, made orthogonal by Löwdin's method, and our own script averages over energy, so counts and shares are approximate.", "A shell's centre is the mean energy of the middle 80% of its filled states, over all its element's atoms, and its marks are the means around their 10% and 90% points. Its count includes its share of the bonds, so a formally empty shell has one too.", "What a shell has below the lowest energy that is counted, as in the 2s bands of N, O and F, is left out, so its count can be short.", "Energies are from the valence-band top, and states are counted down to −12 eV, or −17 for As 4s. A shell may have gaps between its marks, so its centre is a mean and needn't be a level. Weight in a distant band can pull a mark far out, and the centre too.", "The shares of the highest filled and the lowest empty state are means over any states that are degenerate with them. Those within 0.3 eV can differ, since a flatter band nearby can outweigh that state.", "The rest of the states lies in shells that aren't named, such as most elements' outer s, or in no orbital, as between the atoms. Most metals' empty p shells aren't projected on, so their neighbours' counts and shares take in part of that weight.", "These states are calculated without spin–orbit coupling, which would split Ta 5d.", "The remaining notes are on the crystal's structure and ground state.", "In a wide-gap oxide of Ti, V, Nb, Ta, Mo or W, the gap in r²SCAN is typically 0 to 15% below the measured edge of absorption, by our tests."], "structure": {"cell": {"a": 8.644, "c": 22.398}, "sites": [["Ta", "3a", 0, 0, 0], ["Ta", "3a", 0, 0, 0.215], ["Ta", "3a", 0, 0, 0.4963], ["As", "3a", 0, 0, 0.7104], ["P", "9b", 0.008, 0.2812, 0.1056], ["P", "9b", 0.0532, 0.668, 0.2733], ["O", "9b", 0.0184, 0.1892, 0.1631], ["O", "9b", 0.0213, 0.8257, 0.5492], ["O", "9b", 0.0661, 0.2069, 0.0525], ["O", "9b", 0.0772, 0.2365, 0.7647], ["O", "9b", 0.1468, 0.6751, 0.9289], ["O", "9b", 0.1563, 0.4787, 0.1129], ["O", "9b", 0.1839, 0.735, 0.3245], ["O", "9b", 0.1796, 0.7286, 0.6195]], "relaxed_in": "r²SCAN", "starting_structure": "a guess, made by putting other elements into another crystal's structure, and relaxing or resizing it with learned potentials"}, "values": {"filled_shells": {"Ta 5d": {"electrons_per_atom": 2.3, "centre_eV": -5.88, "lower_mark_eV": -9.5, "upper_mark_eV": -3.0}, "As 4s": {"electrons_per_atom": 1.8, "centre_eV": -7.1, "lower_mark_eV": -11.5, "upper_mark_eV": 0.0}, "As 4p": {"electrons_per_atom": 1.4, "centre_eV": -6.26, "lower_mark_eV": -8.5, "upper_mark_eV": -2.9}, "P 3p": {"electrons_per_atom": 1.0, "centre_eV": -6.34, "lower_mark_eV": -8.4, "upper_mark_eV": -3.2}, "O 2p": {"electrons_per_atom": 5.0, "centre_eV": -4.1, "lower_mark_eV": -8.1, "upper_mark_eV": -1.7}}, "shares_within_0.3_eV_of_the_valence_band_top_percent": {"O 2p": 61, "As 4s": 26, "P 3p": 3, "Ta 5d": 1, "As 4p": 1, "the rest": 8}, "shares_within_0.3_eV_of_the_conduction_band_bottom_percent": {"Ta 5d": 71, "O 2p": 17, "P 3p": 6, "the rest": 6}, "shares_of_the_highest_filled_state_percent": {"O 2p": 62, "As 4s": 26, "P 3p": 2, "As 4p": 1, "Ta 5d": 1, "the rest": 8}, "shares_of_the_lowest_empty_state_percent": {"Ta 5d": 71, "O 2p": 14, "P 3p": 8, "As 4p": 1, "the rest": 6}}, "ground_state": {"method": "r²SCAN", "program": "our DFT code", "energy_above_hull_meV_per_atom": 0, "magnetic_order": "none"}, "run_times": {"this_property": ["Our DFT code, r²SCAN single point with density of states (34 atoms, 4×4×4 k-mesh, 8×8×8 k-mesh for the density of states): 2.0 min on 16 vCPUs (AMD EPYC)."]}}